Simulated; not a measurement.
{"formula": "GdMoN3", "space_group": "C2/c", "property": "band gap", "method": {"name": "HSE06, without phonons or spin–orbit coupling", "program": "dft", "known_error": "In our tests on 150 semiconductors to which it gave 1 to 4 eV, HSE06 missed the measured gap by 0.3 eV on average, and was up to about 1 eV too narrow in ionic ones."}, "notes": ["The least direct gap is taken within one spin.", "HSE06's band edges were sought on its k-mesh, at points where the ground state's bands lie at or near their edges, and where its own levels pointed to a narrower gap. So a place that symmetry doesn't fix is usually taken from those bands, and is only rough.", "HSE06 with spin–orbit coupling isn't set up here for magnets.", "Coordinates of k are in the reciprocal axes of the conventional cell.", "The remaining notes are on the crystal's structure and ground state.", "r²SCAN can choose the wrong magnetic order, or give one to a crystal that really has none."], "values": {"band_gap_eV": 2.94, "gap_type": "indirect", "valence_top_at": "Γ", "conduction_bottom_at": "near k = (0.23, 0, −0.3)", "least_direct_gap_eV": 3.15, "least_direct_gap_at": "Γ", "band_gap_with_spin_orbit_eV": null}, "structure": {"cell": {"a": 10.86, "b": 9.468, "c": 6.19, "beta": 109.45}, "sites": [["Gd", "4e", 0, 0.0885, 0.25], ["Gd", "4e", 0, 0.691, 0.25], ["Mo", "8f", 0.2095, 0.4075, 0.2436], ["N", "8f", 0.112, 0.1128, 0.652], ["N", "8f", 0.1351, 0.2439, 0.1452], ["N", "8f", 0.1424, 0.4841, 0.4728]], "relaxed_in": "r²SCAN", "starting_structure": "a guess, made by putting other elements into another crystal's structure, and relaxing or resizing it with learned potentials"}, "ground_state": {"method": "r²SCAN", "program": "dft", "energy_above_hull_meV_per_atom": 0, "band_gap_eV": 2.22, "magnetic_order": "ferrimagnetic"}, "notes_on_the_results": {"notes": ["Both edges belong to the spin of the positive moments.", "The remaining notes are on the crystal's structure and ground state.", "Its opposed Gd moments are equal, as in an antiferromagnet, and it counts as ferrimagnetic only because no symmetry relates their sites."]}, "run_times": {"this_property": ["HSE06 single point with band energies (20 atoms, 30 k-points, bands at 6 k-points, spin-polarised): 79 s on 16 vCPUs (Intel Xeon)."]}}